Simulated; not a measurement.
{"material": "P-4m2 InGaAs₂(001) [zincblende (100)] on I4₁/amd Mg₂NF(001)", "family": "junctions of semiconductors and insulators", "design": {"substrate": "Mg2NF", "film": "InGaAs2", "fit": 1}, "method": "One abrupt interface between two stoichiometric slabs in vacuum, at 0 K, with the film strained to the substrate. Indices are on the axes of each space group's standard setting. Each crystal was relaxed beforehand in r²SCAN+rVV10 in VASP. The learned potential PET-MAD ranked its faces and endings, and with D3 chose the arrangement, and but for magnetic metals and some other magnets set the film's thinning and inner displacements and each slab's far face, which DFT holds as they are. r²SCAN+rVV10 in our DFT code (PAW, 480 eV, dipole correction) relaxed up to 6 Å on each side of the interface, and the same atoms of each slab alone, for up to three pairs of endings. The values are those of the pair with the highest work of separation less the cost of its two cuts, which is the potential's less what the bare slabs gain in DFT. A further search with PET-MAD and D3 then tried InGaAs₂(001) with endings that keep alternate atoms of a plane, as on a chessboard. Its best pair of endings was relaxed in the same way, with its next if that was within 0.5 J/m², unless the potential put them over 1.5 J/m² behind the first search's best. They're ranked against single points of the first search's leading pair on that build, whose relaxed bare substrate they use where they share it. In that ranking the cuts' costs are from the bare slabs' DFT energies. Any lead of under 0.4 J/m² then counts as a tie, as does one against a further pair that rests on the cost of a slab whose two faces are unlike. Band edges are those of the unstrained bulk crystals in HSE06, plus any spin–orbit shift, lined up by the atoms' potentials in each slab's middle, and followed to the interface along any field there. The spin–orbit shifts of InGaAs₂ are from r²SCAN in VASP.", "check_against_measurements": {"summary": "The valence offsets were compared with published measurements on 103 pairs, whatever face was measured, and the conduction offsets on 40, many of them derived from measured gaps. They were 0.91 and 0.93 eV off (root mean square). Half of the valence offsets were within 0.38 eV, but 19 missed by over 1 eV, and the worst by 3.9 eV. Sorted afterwards, those with a face that is said to be made neutral by a partly filled plane, or with a warning of a field, did no better than predicting no change, and those with a gap of over 6 eV were about 1.2 eV off. The work and the dipole are unchecked. About a fifth of the library was added after this comparison: most of its magnets, ordered alloys and semimetals, every crystal of over 24 atoms, and those with Pr, Nd or a noble gas.", "properties": {"valence offset": {"bar": "missed, with a mean error in a change of 0.92 eV, against a bar of 0.35 and 1.76 for predicting no change", "least_change_taken_as_resolved": "0.95 eV"}, "conduction offset": {"bar": "missed, with a mean error in a change of 0.70 eV, against a bar of 0.35 and 1.42 for predicting no change", "least_change_taken_as_resolved": "0.95 eV"}}}, "known_limit": "Our DFT code often warns that a k-mesh, which is shifted off Γ, lacks the crystal's symmetry. For 107 bulk crystals with that warning, the HSE06 gaps were within 0.1 eV of VASP's. Its effect on the slabs is untested.", "warnings": ["Under this face, InGaAs₂'s ordered cell has planes with unlike shares of In and Ga, where a random alloy's are alike. So its bare levels and the values belong to this ordering and ending, and needn't be the alloy's.", "InGaAs₂ is a small ordered cell, which stands for a crystal whose mixed atoms are usually disordered. Its gap and band edges may differ from a random one's by a few tenths of an eV.", "Nothing tests how far the two crystals would react in time, or whether this interface could be grown. Other faces, endings or oxygen contents can give very different values."], "caution": "Some of these results are doubtful; see the notes after them.", "substrate": {"formula": "Mg2NF", "space_group": "I4_1/amd", "lattice_lengths_A": [4.156, 4.156, 9.986], "face": "(001)", "cells_in_the_ending": 1, "outer_planes_before_relaxing": "Mg, NF at 0.4 Å, Mg at 0.7 Å, Mg at 2.5 Å", "on_the_relaxed_bare_face": "each element's outermost atom lies at a depth of 0.0 Å for Mg, 0.1 Å for F and 0.3 Å for N", "hse06_gap_eV": 3.67, "r2scan_rvv10_gap_without_spin_orbit_coupling_eV": 2.93, "spin_orbit_coupling_included": false, "bare_ionisation_energy_eV": 4.92, "bare_electron_affinity_eV": 1.25}, "film": {"formula": "InGaAs2", "space_group": "P-4m2", "lattice_lengths_A": [4.129, 4.129, 5.929], "face": "(001)", "cells_in_the_ending": 2, "outer_planes_before_relaxing": "Ga, As₂ at 1.4 Å, In₂ at 3.0 Å", "on_the_relaxed_bare_face": "each element's outermost atom lies at a depth of 0.0 Å for Ga, 0.0 Å for As and 1.7 Å for In", "note": "The lattice lengths are the unstrained crystal's, and the bare levels the strained film's.", "hse06_gap_eV": 0.56, "r2scan_rvv10_gap_without_spin_orbit_coupling_eV": 0.33, "spin_orbit_coupling_included": true, "bare_ionisation_energy_eV": 4.91, "bare_electron_affinity_eV": 4.35}, "fit": "2 cells of InGaAs₂(001) on 2 of Mg₂NF(001), with [110] along [110], in 34.5 Å² and 96 atoms; the film is strained by +0.7% and +0.7% in the plane and −0.7% along its normal", "values": {"valence_offset_eV": 1.73, "conduction_offset_eV": -1.38, "work_of_separation_J_per_m2": 1.21, "shortest_distance_across_A": 1.98, "interface_dipole_eV": 1.72, "alignment": "straddling (type I), with the lower conduction edge in InGaAs₂ and the higher valence edge in InGaAs₂"}, "standard_errors": {"work_of_separation_J_per_m2": 0.05, "valence_offset_eV": 0.07, "conduction_offset_eV": 0.07, "interface_dipole_eV": 0.24, "shortest_distance_across_A": 0.13}, "definitions": {"valence_offset_eV": "The film's valence edge less the substrate's.", "conduction_offset_eV": "The film's conduction edge less the substrate's.", "work_of_separation_J_per_m2": "The energy to part the interface into two relaxed slabs, with the film still strained.", "shortest_distance_across_A": "The shortest distance between an atom of the substrate and one of the film.", "interface_dipole_eV": "How far joining raises the film's levels against the substrate's, from where a common vacuum level puts them.", "standard_errors": "Rough allowances for tied endings, a field in a slab, charge in r²SCAN's bands or a semimetal's gap on the k-mesh. They aren't statistical, and leave out the method's own error."}, "search": ["the learned potential PET-MAD, with D3's dispersion, relaxed 32 placings of 2 pairs of endings in its first search and 32 more in its further one, and has a work of separation of 1.28 J/m² for the reported placing", "Mg₂NF ends, before relaxing and in one cell of its face, in Mg, NF at 0.4 Å, Mg at 0.7 Å, Mg at 2.5 Å", "InGaAs₂(001) is made neutral by a partly filled outer plane, and ends, before relaxing and in 2 cells of its face, in Ga, As₂ at 1.4 Å, In₂ at 3.0 Å", "InGaAs₂'s indices are on its ordered cell's axes, and its (001) is the (100) face of its parent zincblende"], "other_endings": null, "bonding": "shortest distance across 1.98 Å (Ga–N, the film's atom first); contacts within 1.17 times their covalent radii and 0.7 Å of both atoms' shortest: Ga–N 2.9 per nm² at 1.98 Å, As–Mg 5.8 per nm² at 2.63 Å", "structure": {"cell_A": [[4.156, 4.156, 0.0], [-4.156, 4.156, 0.0], [0.0, 0.0, 56.0]], "symbols": "Mg N F Mg Mg N F Mg Mg N F Mg Mg N F Mg Mg N F Mg Mg N F Mg Mg N F Mg Mg N F Mg Mg N F Mg Mg N F Mg Mg N F Mg Mg N F Mg Mg N F Mg Mg N F Mg Mg N F Mg Mg N F Mg Ga As As In In As As Ga Ga As As In In As As Ga Ga As As In In As As Ga Ga As As In In As As Ga", "substrate_atoms": 64, "positions_from_the_learned_potential_A": [[2.07, 2.08, 7.11], [2.07, 4.16, 7.44], [-0.0, 6.23, 7.17], [4.15, 4.15, 7.7], [2.08, 4.16, 9.53], [4.15, 4.16, 9.91], [-2.08, 6.23, 9.97], [-0.0, 2.08, 10.3], [4.16, 4.16, 12.04], [-0.0, 6.23, 12.41], [2.08, 4.16, 12.41], [2.08, 2.08, 12.78], [-0.0, 6.23, 14.54], [2.08, 2.08, 14.91], [4.16, 4.16, 14.91], [-2.08, 4.16, 15.28], [2.08, 2.08, 17.03], [2.08, 4.16, 17.4], [-0.0, 6.23, 17.4], [0.0, 0.0, 17.77], [2.08, 4.16, 19.53], [4.16, 4.16, 19.9], [2.08, 2.08, 19.9], [0.0, 2.08, 20.27], [-4.16, 4.16, 22.03], [-0.04, 6.23, 22.39], [2.08, 4.16, 22.33], [-2.08, 6.23, 22.7], [0.03, 6.24, 24.52], [2.08, 2.08, 25.09], [-4.15, 4.16, 24.83], [-2.08, 4.0, 25.3], [2.07, 6.23, 7.11], [-2.08, 4.16, 7.44], [-0.0, 2.08, 7.17], [-0.0, 4.15, 7.7], [-2.08, 4.16, 9.53], [-0.0, 4.16, 9.91], [2.08, 6.23, 9.97], [-0.0, 6.23, 10.3], [-0.0, 4.16, 12.04], [-0.0, 2.08, 12.41], [-2.08, 4.16, 12.41], [-2.08, 2.08, 12.78], [-0.0, 2.08, 14.54], [2.08, 6.23, 14.91], [-0.0, 4.16, 14.91], [2.08, 4.16, 15.28], [2.08, 6.23, 17.03], [-2.08, 4.16, 17.4], [-0.0, 2.08, 17.4], [0.0, 4.16, 17.77], [-2.08, 4.16, 19.53], [-0.0, 4.16, 19.9], [2.08, 6.23, 19.9], [0.0, 6.23, 20.27], [-0.0, 4.16, 22.02], [0.04, 2.08, 22.39], [-2.08, 4.16, 22.33], [-2.08, 2.08, 22.7], [-0.03, 2.08, 24.52], [-2.08, 2.08, 24.73], [0.0, 4.16, 24.83], [2.08, 4.31, 25.3], [-2.08, 2.09, 48.89], [0.22, 2.09, 48.86], [-0.22, 6.24, 48.86], [-0.0, 0.01, 47.18], [-0.0, 4.17, 47.18], [2.07, 4.16, 45.57], [-2.08, 4.17, 45.58], [-2.08, 2.09, 44.23], [2.08, 2.09, 44.23], [-0.0, 2.09, 42.88], [-0.0, 6.24, 42.88], [-0.0, 0.01, 41.29], [-0.0, 4.16, 41.29], [2.08, 4.16, 39.69], [-2.08, 4.16, 39.69], [-2.08, 2.09, 38.34], [2.08, 2.09, 38.34], [-0.0, 2.09, 36.99], [-0.0, 6.24, 36.99], [-0.0, 0.01, 35.4], [-0.0, 4.16, 35.4], [2.08, 4.16, 33.81], [-2.08, 4.16, 33.81], [-2.08, 2.09, 32.45], [2.08, 2.09, 32.45], [-0.0, 2.08, 31.11], [0.0, 6.24, 31.11], [0.0, 0.0, 29.52], [0.0, 4.16, 29.52], [2.08, 4.32, 27.93], [-2.07, 3.99, 27.93], [-2.08, 6.24, 27.06]], "relaxed_positions_A": [[2.07, 2.08, 7.11], [2.07, 4.16, 7.44], [-0.0, 6.23, 7.17], [4.15, 4.15, 7.7], [2.08, 4.16, 9.53], [4.15, 4.16, 9.91], [-2.08, 6.23, 9.97], [-0.0, 2.08, 10.3], [4.16, 4.16, 12.04], [0.0, 6.23, 12.41], [2.08, 4.16, 12.41], [2.08, 2.08, 12.78], [0.0, 6.23, 14.54], [2.08, 2.08, 14.91], [4.16, 4.16, 14.91], [-2.08, 4.16, 15.28], [2.08, 2.08, 17.03], [2.08, 4.16, 17.4], [0.0, 6.23, 17.4], [0.0, 0.0, 17.77], [2.08, 4.16, 19.53], [4.16, 4.16, 19.9], [2.08, 2.08, 19.9], [0.0, 2.08, 20.27], [-4.16, 4.16, 22.04], [-0.04, 6.23, 22.4], [2.08, 4.15, 22.34], [-2.08, 6.23, 22.72], [0.03, 6.24, 24.54], [2.08, 2.08, 25.09], [-4.16, 4.16, 24.85], [-2.08, 4.01, 25.32], [2.07, 6.23, 7.11], [-2.08, 4.16, 7.44], [-0.0, 2.08, 7.17], [-0.0, 4.15, 7.7], [-2.08, 4.16, 9.53], [-0.0, 4.16, 9.91], [2.08, 6.23, 9.97], [-0.0, 6.23, 10.3], [0.0, 4.16, 12.04], [0.0, 2.08, 12.41], [-2.08, 4.16, 12.41], [-2.08, 2.08, 12.78], [0.0, 2.08, 14.54], [2.08, 6.23, 14.91], [0.0, 4.16, 14.91], [2.08, 4.16, 15.28], [2.08, 6.23, 17.03], [-2.08, 4.16, 17.4], [0.0, 2.08, 17.4], [0.0, 4.16, 17.77], [-2.08, 4.16, 19.53], [0.0, 4.16, 19.9], [2.08, 6.23, 19.9], [0.0, 6.23, 20.27], [0.0, 4.16, 22.04], [0.04, 2.08, 22.4], [-2.08, 4.16, 22.34], [-2.08, 2.08, 22.71], [-0.03, 2.08, 24.54], [-2.08, 2.08, 24.73], [0.0, 4.16, 24.85], [2.08, 4.31, 25.32], [-2.08, 2.09, 48.92], [0.22, 2.08, 48.88], [-0.22, 6.24, 48.88], [-0.0, 0.0, 47.21], [-0.0, 4.16, 47.21], [2.08, 4.16, 45.6], [-2.08, 4.16, 45.6], [-2.08, 2.08, 44.25], [2.08, 2.08, 44.25], [0.0, 2.08, 42.9], [0.0, 6.24, 42.9], [0.0, 0.0, 41.31], [0.0, 4.16, 41.31], [2.08, 4.16, 39.72], [-2.08, 4.16, 39.72], [-2.08, 2.08, 38.37], [2.08, 2.08, 38.37], [0.0, 2.08, 37.01], [0.0, 6.24, 37.01], [0.0, 0.0, 35.42], [0.0, 4.16, 35.42], [2.08, 4.16, 33.83], [-2.08, 4.16, 33.83], [-2.08, 2.08, 32.48], [2.08, 2.08, 32.48], [-0.0, 2.08, 31.13], [0.0, 6.24, 31.13], [0.0, 0.0, 29.54], [0.0, 4.16, 29.55], [2.08, 4.31, 27.95], [-2.08, 4.0, 27.95], [-2.08, 6.24, 27.07]], "largest_force_eV_per_A": 0.044}, "notes_on_the_results": {"warnings": ["InGaAs₂'s bare levels, and so the dipole, are those of its partly filled plane, and may be far from a real surface's. So may the line-up, where the crystals hardly bond.", "Alone, the slab of InGaAs₂ has rearranged, moving an atom of Ga by 1.2 Å. Its bare levels are that slab's, and the work is measured against it.", "Another arrangement ties with the reported one, so its values could have come first."], "why_null": "Values of other_endings that aren't known to be sound are left out."}, "run_times": ["structure search with the learned potential PET-MAD and D3 (96 atoms): 179 s on 16 vCPUs (AMD EPYC).", "r²SCAN+rVV10 potentials and edges of a bulk crystal in our DFT code, 2 runs (4 to 8 atoms): 4 to 6 s each on 16 vCPUs (AMD EPYC).", "HSE06 band edges of a bulk crystal in our DFT code, 2 runs (4 to 8 atoms): 4 to 7 s each on 16 vCPUs (AMD EPYC).", "r²SCAN+rVV10 relaxation of a slab in our DFT code, 5 runs (32 to 96 atoms): 53 to 280 s each on 16 vCPUs (Intel Xeon).", "r²SCAN+rVV10 single point of a slab in our DFT code, 5 runs (32 to 96 atoms): 18 to 114 s each on 16 vCPUs (AMD EPYC, Intel Xeon).", "structure search with the learned potential PET-MAD and D3 (96 atoms): 240 s on 16 vCPUs (AMD EPYC).", "r²SCAN+rVV10 single point of a slab in our DFT code, 7 runs (32 to 96 atoms): 40 to 510 s each on 8 vCPUs (AMD EPYC, Intel Xeon).", "potentials and band edges of a bulk crystal in our DFT code, in r²SCAN+rVV10, 2 runs (4 to 8 atoms): 5 to 23 s each on 16 vCPUs (Intel Xeon).", "r²SCAN+rVV10 relaxation of a slab in our DFT code, 4 runs (32 to 96 atoms): 39 to 518 s each on 16 vCPUs (AMD EPYC, Intel Xeon).", "energies of bare slabs, with their faces cut and relaxed, in the learned potential PET-MAD with D3, 2 runs (32 atoms): 20 to 22 s each on 4 vCPUs (AMD EPYC).", "HSE06 band edges of Mg₂NF, at listed points and over the zone, in our DFT code (8 atoms): 10 s on 16 vCPUs (AMD EPYC).", "HSE06 band edges of InGaAs₂, at listed points and over the zone, in our DFT code (4 atoms): 11 s on 16 vCPUs (Intel Xeon)."]}